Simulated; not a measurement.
{"formula": "Bi8Ti4O21", "space_group": "C2", "property": "Bader charges", "method": {"name": "r²SCAN, with Bader's analysis of the density", "program": "our DFT code", "known_error": "In our tests on over 100 crystals, our DFT code's and VASP's mean charges of an element differed by 0.01 e in the median, and by about 0.3 e at most, in perchlorates, where our DFT code's match a calculation with all the electrons."}, "notes": ["Sites are numbered by element in the order of the structure's list, and are given only where an element's atoms differ by 0.05 e or more.", "A Bader charge is not an oxidation state: in a salt it's usually smaller, and in an alloy it also counts how the atoms share the space.", "Our own script averages the atoms' charges, and gives any maximum of the density on a bond between two like atoms of a non-metal or metalloid to those atoms.", "The values leave out spin–orbit coupling.", "The remaining notes are on the crystal's structure and ground state.", "The gap in r²SCAN is typically 20 to 30% too narrow, by our tests."], "values": {"mean_charges_e": {"Bi": 2.07, "Ti": 2.31, "O": -1.23}, "charges_of_unlike_sites_e": {"Bi1": 2.0, "Bi2": 2.0, "Bi3": 1.99, "Bi4": 1.99, "Bi5": 1.98, "Bi6": 1.98, "Bi7": 2.6, "Bi8": 2.01, "O1": -1.25, "O2": -1.25, "O3": -1.29, "O4": -1.29, "O5": -1.27, "O6": -1.27, "O7": -1.25, "O8": -1.25, "O9": -1.17, "O10": -1.17, "O11": -1.23, "O12": -1.23, "O13": -1.23, "O14": -1.23, "O15": -1.17, "O16": -1.17, "O17": -1.21, "O18": -1.21, "O19": -1.22, "O20": -1.21, "O21": -1.23}, "mean_basin_volumes_Å3": {"Bi": 17.3, "Ti": 7.1, "O": 13.0}}, "structure": {"cell": {"a": 59.196, "b": 5.489, "c": 5.446, "beta": 95.14}, "sites": [["Bi", "4c", 0.0369, 0, 0.0368], ["Bi", "4c", 0.0369, 0.5001, 0.535], ["Bi", "4c", 0.118, 0.4759, 0.5875], ["Bi", "4c", 0.1181, 0.9787, 0.1379], ["Bi", "4c", 0.1612, 0.4806, 0.13], ["Bi", "4c", 0.1613, 0.9791, 0.6786], ["Bi", "4c", 0.2117, 0.5643, 0.7088], ["Bi", "4c", 0.2481, 0.5048, 0.2457], ["Ti", "2a", 0, 0.545, 0], ["Ti", "2b", 0, 0.045, 0.5], ["Ti", "4c", 0.0711, 0.0503, 0.5717], ["Ti", "4c", 0.0711, 0.5501, 0.0669], ["Ti", "4c", 0.2095, 0.0574, 0.2053], ["O", "4c", 0.0051, 0.3325, 0.2596], ["O", "4c", 0.0051, 0.8326, 0.2504], ["O", "4c", 0.0326, 0.097, 0.6012], ["O", "4c", 0.0326, 0.5971, 0.9623], ["O", "4c", 0.0612, 0.3011, 0.2877], ["O", "4c", 0.0613, 0.8011, 0.3315], ["O", "4c", 0.0688, 0.3609, 0.7741], ["O", "4c", 0.0689, 0.8607, 0.8599], ["O", "4c", 0.1004, 0.0623, 0.5383], ["O", "4c", 0.1004, 0.558, 0.1579], ["O", "4c", 0.1395, 0.2545, 0.372], ["O", "4c", 0.1397, 0.2564, 0.8747], ["O", "4c", 0.1396, 0.7561, 0.3965], ["O", "4c", 0.1399, 0.7578, 0.8989], ["O", "4c", 0.1778, 0.5605, 0.7375], ["O", "4c", 0.1805, 0.0643, 0.1012], ["O", "4c", 0.2105, 0.8982, 0.5121], ["O", "4c", 0.2126, 0.3785, 0.3767], ["O", "4c", 0.2216, 0.7943, 0.0211], ["O", "4c", 0.223, 0.28, 0.9474], ["O", "4c", 0.2477, 0.599, 0.662]], "relaxed_in": "r²SCAN", "starting_structure": "a guess, made by putting other elements into another crystal's structure, and relaxing or resizing it with learned potentials"}, "ground_state": {"method": "r²SCAN", "program": "our DFT code", "energy_above_hull_meV_per_atom": 5, "magnetic_order": "none"}, "run_times": {"this_property": ["Our DFT code, r²SCAN single point with Bader charges (66 atoms, 49 k-points): 1.9 min on 16 vCPUs (AMD EPYC)."]}}